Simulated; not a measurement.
{"property": "how strain changes a point defect's energies", "host": "3C-SiC", "formula": "SiC", "defect": "B on a site of C paired with B on a site of C", "symbol": "B_C–B_C", "method": "Plane-wave PAW DFT, in a supercell of 256 sites with one k-point away from Γ, Gaussian smearing of 0.01 eV and no symmetry, at 0 K and without vibrations, dispersion or spin–orbit coupling. Each charge starts from its own lowest site, structure and spin, which a search of many sites, rebonded shapes and random moves had found in r²SCAN and HSE06, without strain and with an older build. HSE06 relaxed the atoms to 0.005 eV/Å without strain, and to 0.01 at each strain of the series. DD-r²SCAN and r²SCAN each moved the atoms again, without strain. Each method has its own lattice and elastic constants, and its cutoff's middle is 390 eV in HSE06, 450 eV in DD-r²SCAN and 450 eV in r²SCAN. DD-r²SCAN is a dielectric-dependent global hybrid on r²SCAN, whose 15.3% of exact exchange is the inverse of r²SCAN's optical permittivity. G₀W₀ gives only the slope of the host's gap, on r²SCAN's orbitals and lattice and among 6×6×6 k-points. Each relaxed cell was searched for lower electronic states, with an open shell's net spin held. A strained one starts from the unstrained structure and magnetic order, so another form may come lower under strain. Dipoles come from the stress less the perfect supercell's, averaged over the defect's own symmetry. Charged formation energies have Kumagai and Oba's correction, with r²SCAN's static permittivity and its slope in the strain. Their dipoles take the band edge's own slope, in place of the program's estimated offset.", "known_error": "Against measurements, and as a share of their mean size, HSE06 missed the volumes of 12 dopants in Si, Ge, GaAs and diamond by 20% on average, the pressure shifts of 16 levels in Si, Ge, GaAs and InP by 19%, and the traceless dipoles of 6 defects in Si and diamond by 26%, with every clear sign right. Most of those levels' shifts are largely the band's own. No other host was checked, and so no oxide or nitride.", "definitions": "Strain and stress are positive in tension. The conventional cell's a lies along x and its b in the plane of x and y, and tensors are listed as xx, yy, zz, yz, xz and xy. The elastic dipole is minus the formation energy's slope in the strain, with the atoms' chemical potentials fixed. The relaxation volume is that energy's slope in the pressure, where 1 Å³ is 6.24 meV/GPa. It's the crystal's change of volume at a fixed number of sites. An atom's listed neighbours are only its nearest, and may leave out bonds that are over about a tenth longer. A charged defect's values depend on where its electrons go, and have the Fermi level tied to the valence band's top unless they name the conduction band. Where a strain splits either edge, dipoles and slopes take its mean, while the series takes the highest valence state and the lowest conduction one. Under biaxial strain the crystal is a film on the named plane with a free face, and under uniaxial stress a bar along the named direction with free sides, both by linear elasticity. Slopes are for the printed orientation under each equivalent plane or direction. The series takes at each sign the one that lowers the energy most, as if the defect could turn. Each charge is oriented and turned by itself, so the difference of two charges' printed slopes needn't be a level's.", "notes": ["By the search it can also take the charge -2, at which it wasn't strained.", "At a biaxial strain of -2% in HSE06, the charge +1 may have changed its form, as its energy is 145 meV lower than the stresses account for."], "host_crystal": {"space_group": "F-43m", "a_b_c_Å": {"HSE06": [4.349, 4.349, 4.349], "DD-r²SCAN": [4.344, 4.344, 4.344], "r²SCAN": [4.357, 4.357, 4.357]}, "volume_per_atom_Å3": {"HSE06": 10.28, "DD-r²SCAN": 10.25, "r²SCAN": 10.34}, "bulk_modulus_GPa": {"HSE06": 232, "DD-r²SCAN": 235, "r²SCAN": 226}, "elastic_constants_in_HSE06_GPa": {"C11": 416, "C12": 140, "C44": 259}, "band_gap_eV": {"HSE06": 2.22, "DD-r²SCAN": 2.6, "r²SCAN": 1.72}, "gap_under_pressure_meV_per_GPa": {"HSE06": -2.6, "DD-r²SCAN": -1.9, "r²SCAN": -2.8, "G₀W₀": -0.7}, "dipole_to_add_per_unit_charge_for_the_conduction_band_in_HSE06_eV": [-0.6, -0.6, -0.6, 0.0, 0.0, 0.0]}, "states": [{"charge": 1, "net_spin_μB": 1, "structure_in_HSE06": {"point_group_within_0.04_Å": "m", "in_words": "One B has 3 Si at 1.94 to 1.97 Å and 1 Si at 2.15 Å, and lies 0.24 Å from a site of C, which in the perfect crystal has 4 neighbours at a mean 1.88 Å. A second has the same distances. The largest moments, in μB, are 0.10 on B and 0.10 on B.", "nearest_atoms_Å": ["B -0.94 0.00 0.94", "B 0.94 0.00 -0.94", "Si 0.07 -1.05 2.22", "Si 2.22 -1.05 0.07", "Si -2.25 -1.03 -0.07", "Si -0.07 -1.03 -2.25", "Si -0.01 1.46 -0.01", "Si -2.18 1.27 2.15", "Si 2.15 1.27 -2.18"]}, "Bader_charges_and_volumes_in_HSE06": "B -2.07 e and 15.9 Å³; B -2.08 e and 15.9 Å³; the perfect host's C -2.86 e and 16.3 Å³; the perfect host's Si +2.86 e and 4.3 Å³", "elastic_dipole_eV": {"HSE06": [9.3, 17.7, 9.3, -2.2, 13.0, -2.2], "DD-r²SCAN": [9.8, 18.0, 9.8, -2.2, 12.9, -2.2], "r²SCAN": [10.4, 16.8, 10.4, 0.0, 12.1, 0.0]}, "relaxation_volume_Å3": {"HSE06": 8.4, "DD-r²SCAN": 8.6, "r²SCAN": 8.9}, "relaxation_volume_with_the_Fermi_level_at_the_conduction_band_Å3": {"HSE06": 7.9, "DD-r²SCAN": 8.3, "r²SCAN": 8.4}, "slopes_of_the_formation_energy": {"meV_per_%_of_biaxial_strain": {"(0 0 1), (1 0 0)": {"HSE06": -208, "DD-r²SCAN": -214, "r²SCAN": -205}, "(0 1 0)": {"HSE06": -66, "DD-r²SCAN": -79, "r²SCAN": -99}}, "meV_per_%_of_strain_under_uniaxial_stress": {"[1 1 0], [0 1 1]": {"HSE06": -89, "DD-r²SCAN": -93, "r²SCAN": -109}, "[1 -1 0], [0 1 -1]": {"HSE06": -131, "DD-r²SCAN": -134, "r²SCAN": -109}, "[1 0 -1]": {"HSE06": 88, "DD-r²SCAN": 79, "r²SCAN": 61}, "[1 0 1]": {"HSE06": -158, "DD-r²SCAN": -163, "r²SCAN": -166}}}}, {"charge": 0, "net_spin_μB": 0, "structure_in_HSE06": {"point_group_within_0.04_Å": "mm2", "in_words": "One B has 4 Si at 1.94 to 2.09 Å, and lies 0.22 Å from a site of C, which in the perfect crystal has 4 neighbours at a mean 1.88 Å. A second has the same distances.", "nearest_atoms_Å": ["B -0.94 0.00 0.94", "B 0.94 0.00 -0.94", "Si -2.20 -1.06 -0.07", "Si 0.07 -1.06 2.20", "Si 2.20 -1.06 0.07", "Si -0.07 -1.06 -2.20", "Si 0.00 1.46 0.00", "Si -2.13 1.25 2.13", "Si 2.13 1.25 -2.13"]}, "Bader_charges_and_volumes_in_HSE06": "B -2.23 e and 16.1 Å³; B -2.23 e and 16.1 Å³", "elastic_dipole_eV": {"HSE06": [7.3, 21.7, 7.3, 0.0, 14.1, 0.0], "DD-r²SCAN": [7.8, 22.2, 7.8, 0.0, 14.0, 0.0], "r²SCAN": [8.3, 21.1, 8.3, 0.0, 12.7, 0.0]}, "relaxation_volume_Å3": {"HSE06": 8.4, "DD-r²SCAN": 8.6, "r²SCAN": 8.9}, "slopes_of_the_formation_energy": {"meV_per_%_of_biaxial_strain": {"(0 0 1), (1 0 0)": {"HSE06": -241, "DD-r²SCAN": -249, "r²SCAN": -240}, "(0 1 0)": {"HSE06": 0, "DD-r²SCAN": -11, "r²SCAN": -30}}, "meV_per_%_of_strain_under_uniaxial_stress": {"[1 1 0], [1 -1 0], [0 1 1], [0 1 -1]": {"HSE06": -128, "DD-r²SCAN": -132, "r²SCAN": -127}, "[1 0 -1]": {"HSE06": 133, "DD-r²SCAN": 125, "r²SCAN": 103}, "[1 0 1]": {"HSE06": -133, "DD-r²SCAN": -137, "r²SCAN": -135}}}}, {"charge": -1, "net_spin_μB": 1, "structure_in_HSE06": {"point_group_within_0.04_Å": "mm2", "in_words": "One B has 4 Si at 1.92 to 1.96 Å, and lies on a site of C, which in the perfect crystal has 4 neighbours at a mean 1.88 Å. A second has the same distances. The largest moments, in μB, are 0.18 on B, 0.18 on B and 0.14 on Si.", "nearest_atoms_Å": ["B -1.06 0.00 1.06", "B 1.06 0.00 -1.06", "Si -2.19 -1.09 -0.04", "Si 0.04 -1.09 2.19", "Si 2.19 -1.09 0.04", "Si -0.04 -1.09 -2.19", "Si -2.17 1.17 2.17", "Si 2.17 1.17 -2.17", "Si 0.00 1.26 0.00"]}, "Bader_charges_and_volumes_in_HSE06": "B -2.56 e and 16.7 Å³; B -2.56 e and 16.7 Å³", "elastic_dipole_eV": {"HSE06": [12.1, 18.2, 12.1, 0.0, 6.2, 0.0], "DD-r²SCAN": [12.4, 18.6, 12.4, 0.0, 6.2, 0.0], "r²SCAN": [12.0, 17.8, 12.0, 0.0, 5.9, 0.0]}, "relaxation_volume_Å3": {"HSE06": 9.8, "DD-r²SCAN": 9.9, "r²SCAN": 9.8}, "relaxation_volume_with_the_Fermi_level_at_the_conduction_band_Å3": {"HSE06": 10.2, "DD-r²SCAN": 10.2, "r²SCAN": 10.3}, "slopes_of_the_formation_energy": {"meV_per_%_of_biaxial_strain": {"(0 0 1), (1 0 0)": {"HSE06": -222, "DD-r²SCAN": -229, "r²SCAN": -220}, "(0 1 0)": {"HSE06": -120, "DD-r²SCAN": -127, "r²SCAN": -125}}, "meV_per_%_of_strain_under_uniaxial_stress": {"[1 1 0], [1 -1 0], [0 1 1], [0 1 -1]": {"HSE06": -117, "DD-r²SCAN": -122, "r²SCAN": -117}, "[1 0 -1]": {"HSE06": -5, "DD-r²SCAN": -9, "r²SCAN": -11}, "[1 0 1]": {"HSE06": -122, "DD-r²SCAN": -126, "r²SCAN": -122}}}}], "levels": [{"transition": "(+1/0)", "notes": ["In r²SCAN it lies outside the gap."], "above_the_valence_band_eV": {"HSE06": 0.09, "DD-r²SCAN": 0.25, "r²SCAN": -0.04}, "growth_of_its_distance_from_the_valence_band_meV_per_GPa": {"HSE06": 0, "DD-r²SCAN": 0, "r²SCAN": 0}, "growth_of_its_distance_from_the_conduction_band_meV_per_GPa": {"HSE06": -3, "DD-r²SCAN": -2, "r²SCAN": -3}}, {"transition": "(0/-1)", "above_the_valence_band_eV": {"HSE06": 1.19, "DD-r²SCAN": 1.26, "r²SCAN": 0.8}, "growth_of_its_distance_from_the_valence_band_meV_per_GPa": {"HSE06": 9, "DD-r²SCAN": 8, "r²SCAN": 6}, "growth_of_its_distance_from_the_conduction_band_meV_per_GPa": {"HSE06": -11, "DD-r²SCAN": -10, "r²SCAN": -9}}], "agreement_of_the_methods": "Each of the defect's volumes and slopes has 3 methods. Of the 23 that aren't close to zero, they differ on the sign of 1 (the biaxial slope for the charge 0 on (0 1 0)), and their range is a median 6% of the largest size. They agree on the order of the charges' volumes.", "series_in_HSE06": {"hydrostatic_pressure": {"volume_change_%": [-1.5, 0.0, 1.5], "pressure_GPa": [3.59, 0.0, -3.38], "band_gap_eV": [2.214, 2.224, 2.232], "charge_+1": {"change_in_formation_energy_meV": [182, 0, -182], "the_same_at_the_conduction_band_meV": [172, 0, -174], "mean_distance_from_B_to_its_4_nearest_Si_Å": [1.993, 2.003, 2.014]}, "charge_0": {"change_in_formation_energy_meV": [181, 0, -182], "mean_distance_from_B_to_its_4_nearest_Si_Å": [1.975, 1.984, 1.994]}, "charge_-1": {"change_in_formation_energy_meV": [213, 0, -212], "mean_distance_from_B_to_its_4_nearest_Si_Å": [1.929, 1.94, 1.95]}, "(+1/0)_above_the_valence_band_eV": [0.089, 0.089, 0.09], "(0/-1)_above_the_valence_band_eV": [1.224, 1.192, 1.163]}, "biaxial_strain_on_(0 0 1)_unless_another_is_named": {"strain_%": [-2.0, -1.0, 0.0, 1.0, 2.0], "stress_GPa": [-9.89, -4.78, 0.0, 4.47, 8.65], "volume_change_per_unit_strain": 1.33, "band_gap_eV": [2.02, 2.123, 2.224, 2.052, 1.89], "rise_of_the_valence_top_beyond_its_mean_slope_meV": [89, 42, 0, 77, 153], "what_spin–orbit_coupling_would_add_to_that_rise_meV": [-1, -1, 0, -5, -6], "charge_+1": {"plane": ["(0 1 0)", "(0 1 0)", null, "(0 0 1)", "(0 0 1)"], "change_in_formation_energy_meV": [-73, 85, 0, -162, -363], "the_same_at_the_conduction_band_meV": [-276, -15, 0, -334, -697], "mean_distance_from_B_to_its_4_nearest_Si_Å": [2.002, 1.994, 2.003, 2.016, 2.026]}, "charge_0": {"plane": ["(0 1 0)", "(0 1 0)", null, "(0 0 1)", "(0 0 1)"], "change_in_formation_energy_meV": [-51, -12, 0, -244, -490], "mean_distance_from_B_to_its_4_nearest_Si_Å": [1.972, 1.978, 1.984, 1.994, 2.003]}, "charge_-1": {"plane": ["(0 1 0)", "(0 1 0)", null, "(0 0 1)", "(0 0 1)"], "change_in_formation_energy_meV": [136, 74, 0, -301, -603], "mean_distance_from_B_to_its_4_nearest_Si_Å": [1.922, 1.931, 1.94, 1.949, 1.958]}, "(+1/0)_above_the_valence_band_eV": [0.111, -0.008, 0.089, 0.008, -0.038], "notes": ["At -1% and +2%, (+1/0) lies in the valence band, so the charge +1 isn't stable in the gap there, though the supercell holds it."], "(0/-1)_above_the_valence_band_eV": [1.379, 1.279, 1.192, 1.134, 1.079]}, "uniaxial_stress_along_[1 1 0]_unless_another_is_named": {"strain_%": [-1.0, 0.0, 1.0], "stress_GPa": [-5.02, 0.0, 4.76], "volume_change_per_unit_strain": 0.7, "band_gap_eV": [2.122, 2.224, 2.128], "rise_of_the_valence_top_beyond_its_mean_slope_meV": [70, 0, 40], "what_spin–orbit_coupling_would_add_to_that_rise_meV": [-6, 0, -4], "charge_+1": {"direction": ["[1 0 -1]", null, "[1 0 1]"], "change_in_formation_energy_meV": [-30, 0, -120], "the_same_at_the_conduction_band_meV": [-132, 0, -216], "mean_distance_from_B_to_its_4_nearest_Si_Å": [2.001, 2.003, 2.009]}, "charge_0": {"direction": ["[1 0 -1]", null, "[1 0 1]"], "change_in_formation_energy_meV": [-147, 0, -132], "mean_distance_from_B_to_its_4_nearest_Si_Å": [1.983, 1.984, 1.99]}, "charge_-1": {"direction": ["[1 0 -1]", null, "[1 0 1]"], "change_in_formation_energy_meV": [-69, 0, -162], "mean_distance_from_B_to_its_4_nearest_Si_Å": [1.935, 1.94, 1.945]}, "(+1/0)_above_the_valence_band_eV": [-0.027, 0.089, 0.078], "notes": ["At -1%, (+1/0) lies in the valence band, so the charge +1 isn't stable in the gap there, though the supercell holds it."], "(0/-1)_above_the_valence_band_eV": [1.269, 1.192, 1.162]}}, "run_times": ["HSE06 relaxation and search for lower states of the perfect supercell, in the DFT code (256 atoms): 32 s on one H200.", "HSE06 relaxation and search for lower states, in the DFT code, 4 runs (256 atoms): 30 to 40 s each on one H100.", "HSE06 relaxations and searches for lower states under strain of the perfect supercell, in the DFT code, 4 runs (256 atoms): 46 to 72 s each on one H200.", "HSE06 relaxations and searches for lower states under strain of the perfect supercell, in the DFT code (256 atoms): 42 s on one H100.", "HSE06 relaxations and searches for lower states under strain, in the DFT code, 3 runs (256 atoms): 155 to 271 s each on one H100.", "DD-r²SCAN relaxation and search for lower states of the perfect supercell, in the DFT code (256 atoms): 35 s on one H200.", "DD-r²SCAN relaxation and search for lower states, in the DFT code, 3 runs (256 atoms): 40 to 65 s each on one H100.", "r²SCAN relaxation and search for lower states of the perfect supercell, in the DFT code (256 atoms): 128 s on 8 vCPUs (AMD EPYC).", "r²SCAN relaxation and search for lower states, in the DFT code, 3 runs (256 atoms): 262 to 796 s each on 8 vCPUs (AMD EPYC, Intel Xeon)."]}